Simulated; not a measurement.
{"series": "Selective deposition: InMe₃ [trimethylindium] on a layer of each inhibitor on amorphous Al₂O₃ with 7.2 OH per nm²", "what_changes": "the inhibitor", "about": "These values are gathered from the members' own records, and the series may have further members that aren't given here. A pair of members is compared in the methods that have both. The methods disagree on it if two put it in opposite orders, each by more than any stated margin, and it's otherwise too close to tell if one is within that margin. Signs are counted likewise. A percentage is null where the mean size is within the margin. Agreement between methods doesn't show that they're right.", "quantities": [{"quantity": "the whole precursor's adsorption energy on the full layer, in eV", "methods_and_checks": ["Plane-wave PAW DFT on slabs in the DFT code. Learned potentials proposed the structures, r²SCAN+rVV10 converged them, and any other method is a single point on those. Energies have no zero-point terms. Each member has the fastest of its searched reactions, by transition-state theory at 250 °C and 10 Pa, so the sort can change along the series. A product can fall back until its by-product leaves, or until a further step uses it up, which is assumed to take a second. An H atom that splits off an arriving molecule on a metal is assumed not to return. The layer is one packing in a small periodic cell, on an ideal slab, and a missing molecule repeats in every cell. A real layer has a range of gaps, and boundaries and dirt, and can spread aside to make room. A co-reactant can also change it, as by hydrolysing a silane's remaining ligands. So these numbers don't say whether a real film grows. No barrier in a layer has been checked against a measurement. Forty cases on layers were searched again, from another seed and with twice the effort. In r²SCAN+rVV10, 76 bound states moved by 0.06 eV on average (5% of the binding), and three were lower by 0.2 to 0.9 eV. 126 reactions' tops moved by 0.15 eV (13% of their mean distance from the gas's level): 12 were lower by 0.2 to 1.3 eV, and 14 higher by 0.2 to 1.0. So the fastest rate at 250 °C moved over a hundredfold on 17 of 75 faces. Both searches share their potentials and their rules for sites, and can miss the same path. These are calculated steps on ideal slabs, and no forecast of whether or where a film grows, even where the methods agree. A rule that we built on such steps called 22 of 50 published cases of selective deposition rightly (44%), where always saying “no selectivity” gets 25."], "members": [{"member": "SiMe₃(NMe₂) [(dimethylamino)trimethylsilane]", "r²SCAN+rVV10": -0.7, "rev-vdW-DF2": -0.6, "optB88-vdW": -0.83, "HSE06-D3(BJ)": -0.77, "ωB97M-V": -0.71}, {"member": "aniline", "r²SCAN+rVV10": -0.52, "rev-vdW-DF2": -0.4, "optB88-vdW": -0.56, "HSE06-D3(BJ)": -0.53, "ωB97M-V": -0.54}], "agreement": {"margin": 0.1, "all methods": {"on_each_member's_sign": {"agree": 2, "disagree": 0}, "on_each_pair's_order": {"agree": 1, "disagree": 0}}, "rev-vdW-DF2 against r²SCAN+rVV10": {"on_each_member's_sign": {"agree": 2, "disagree": 0}, "on_each_pair's_order": {"agree": 1, "disagree": 0}, "mean_difference": 0.11, "mean_absolute_difference_as_percent_of_the_mean_size": 18.0, "mean_absolute_difference_in_changes_between_members_as_percent_of_their_mean_size": 11.1}, "optB88-vdW against r²SCAN+rVV10": {"on_each_member's_sign": {"agree": 2, "disagree": 0}, "on_each_pair's_order": {"agree": 1, "disagree": 0}, "mean_difference": -0.085, "mean_absolute_difference_as_percent_of_the_mean_size": 13.9, "mean_absolute_difference_in_changes_between_members_as_percent_of_their_mean_size": 50.0}, "HSE06-D3(BJ) against r²SCAN+rVV10": {"on_each_member's_sign": {"agree": 2, "disagree": 0}, "on_each_pair's_order": {"agree": 1, "disagree": 0}, "mean_difference": -0.04, "mean_absolute_difference_as_percent_of_the_mean_size": 6.6, "mean_absolute_difference_in_changes_between_members_as_percent_of_their_mean_size": 33.3}, "ωB97M-V against r²SCAN+rVV10": {"on_each_member's_sign": {"agree": 2, "disagree": 0}, "on_each_pair's_order": {"agree": 1, "disagree": 0}, "mean_difference": -0.015, "mean_absolute_difference_as_percent_of_the_mean_size": 2.5, "mean_absolute_difference_in_changes_between_members_as_percent_of_their_mean_size": 5.6}}}, {"quantity": "the energy of the fastest reaction's top on the full layer, from the reactants, in eV", "methods_and_checks": ["Plane-wave PAW DFT on slabs in the DFT code. Learned potentials proposed the structures, r²SCAN+rVV10 converged them, and any other method is a single point on those. Energies have no zero-point terms. Each member has the fastest of its searched reactions, by transition-state theory at 250 °C and 10 Pa, so the sort can change along the series. A product can fall back until its by-product leaves, or until a further step uses it up, which is assumed to take a second. An H atom that splits off an arriving molecule on a metal is assumed not to return. The layer is one packing in a small periodic cell, on an ideal slab, and a missing molecule repeats in every cell. A real layer has a range of gaps, and boundaries and dirt, and can spread aside to make room. A co-reactant can also change it, as by hydrolysing a silane's remaining ligands. So these numbers don't say whether a real film grows. No barrier in a layer has been checked against a measurement. Forty cases on layers were searched again, from another seed and with twice the effort. In r²SCAN+rVV10, 76 bound states moved by 0.06 eV on average (5% of the binding), and three were lower by 0.2 to 0.9 eV. 126 reactions' tops moved by 0.15 eV (13% of their mean distance from the gas's level): 12 were lower by 0.2 to 1.3 eV, and 14 higher by 0.2 to 1.0. So the fastest rate at 250 °C moved over a hundredfold on 17 of 75 faces. Both searches share their potentials and their rules for sites, and can miss the same path. These are calculated steps on ideal slabs, and no forecast of whether or where a film grows, even where the methods agree. A rule that we built on such steps called 22 of 50 published cases of selective deposition rightly (44%), where always saying “no selectivity” gets 25."], "members": [{"member": "SiMe₃(NMe₂) [(dimethylamino)trimethylsilane]", "note": "O–H* + InMe₃ → O–InMe₂* + CH₄. Its top is a constrained structure, and no saddle.", "r²SCAN+rVV10": 0.26, "rev-vdW-DF2": 0.63, "optB88-vdW": 0.32, "HSE06-D3(BJ)": 0.39, "ωB97M-V": 0.22}, {"member": "aniline", "note": "O–H* + InMe₃ → O–InMe₂* + CH₄.", "r²SCAN+rVV10": 0.88, "rev-vdW-DF2": 1.19, "optB88-vdW": 0.96, "HSE06-D3(BJ)": 1.01, "ωB97M-V": 0.81}], "agreement": {"margin": 0.1, "all methods": {"on_each_member's_sign": {"agree": 2, "disagree": 0}, "on_each_pair's_order": {"agree": 1, "disagree": 0}}, "rev-vdW-DF2 against r²SCAN+rVV10": {"on_each_member's_sign": {"agree": 2, "disagree": 0}, "on_each_pair's_order": {"agree": 1, "disagree": 0}, "mean_difference": 0.34, "mean_absolute_difference_as_percent_of_the_mean_size": 59.6, "mean_absolute_difference_in_changes_between_members_as_percent_of_their_mean_size": 9.7}, "optB88-vdW against r²SCAN+rVV10": {"on_each_member's_sign": {"agree": 2, "disagree": 0}, "on_each_pair's_order": {"agree": 1, "disagree": 0}, "mean_difference": 0.07, "mean_absolute_difference_as_percent_of_the_mean_size": 12.3, "mean_absolute_difference_in_changes_between_members_as_percent_of_their_mean_size": 3.2}, "HSE06-D3(BJ) against r²SCAN+rVV10": {"on_each_member's_sign": {"agree": 2, "disagree": 0}, "on_each_pair's_order": {"agree": 1, "disagree": 0}, "mean_difference": 0.13, "mean_absolute_difference_as_percent_of_the_mean_size": 22.8, "mean_absolute_difference_in_changes_between_members_as_percent_of_their_mean_size": 0.0}, "ωB97M-V against r²SCAN+rVV10": {"on_each_member's_sign": {"agree": 2, "disagree": 0}, "on_each_pair's_order": {"agree": 1, "disagree": 0}, "mean_difference": -0.055, "mean_absolute_difference_as_percent_of_the_mean_size": 9.6, "mean_absolute_difference_in_changes_between_members_as_percent_of_their_mean_size": 4.8}}}, {"quantity": "the whole precursor's adsorption energy on the layer with one molecule missing, in eV", "methods_and_checks": ["Plane-wave PAW DFT on slabs in the DFT code. Learned potentials proposed the structures, r²SCAN+rVV10 converged them, and any other method is a single point on those. Energies have no zero-point terms. Each member has the fastest of its searched reactions, by transition-state theory at 250 °C and 10 Pa, so the sort can change along the series. A product can fall back until its by-product leaves, or until a further step uses it up, which is assumed to take a second. An H atom that splits off an arriving molecule on a metal is assumed not to return. The layer is one packing in a small periodic cell, on an ideal slab, and a missing molecule repeats in every cell. A real layer has a range of gaps, and boundaries and dirt, and can spread aside to make room. A co-reactant can also change it, as by hydrolysing a silane's remaining ligands. So these numbers don't say whether a real film grows. No barrier in a layer has been checked against a measurement. Forty cases on layers were searched again, from another seed and with twice the effort. In r²SCAN+rVV10, 76 bound states moved by 0.06 eV on average (5% of the binding), and three were lower by 0.2 to 0.9 eV. 126 reactions' tops moved by 0.15 eV (13% of their mean distance from the gas's level): 12 were lower by 0.2 to 1.3 eV, and 14 higher by 0.2 to 1.0. So the fastest rate at 250 °C moved over a hundredfold on 17 of 75 faces. Both searches share their potentials and their rules for sites, and can miss the same path. These are calculated steps on ideal slabs, and no forecast of whether or where a film grows, even where the methods agree. A rule that we built on such steps called 22 of 50 published cases of selective deposition rightly (44%), where always saying “no selectivity” gets 25."], "members": [{"member": "SiMe₃(NMe₂) [(dimethylamino)trimethylsilane]", "r²SCAN+rVV10": -1.32, "rev-vdW-DF2": -1.08, "optB88-vdW": -1.36, "HSE06-D3(BJ)": -1.35}, {"member": "aniline", "r²SCAN+rVV10": -1.21, "rev-vdW-DF2": -0.97, "optB88-vdW": -1.23, "HSE06-D3(BJ)": -1.15, "ωB97M-V": -1.25}], "agreement": {"margin": 0.1, "all methods": {"on_each_member's_sign": {"agree": 2, "disagree": 0}, "on_each_pair's_order": {"agree": 1, "disagree": 0}}, "rev-vdW-DF2 against r²SCAN+rVV10": {"on_each_member's_sign": {"agree": 2, "disagree": 0}, "on_each_pair's_order": {"agree": 1, "disagree": 0}, "mean_difference": 0.24, "mean_absolute_difference_as_percent_of_the_mean_size": 19.0, "mean_absolute_difference_in_changes_between_members_as_percent_of_their_mean_size": 0.0}, "optB88-vdW against r²SCAN+rVV10": {"on_each_member's_sign": {"agree": 2, "disagree": 0}, "on_each_pair's_order": {"agree": 1, "disagree": 0}, "mean_difference": -0.03, "mean_absolute_difference_as_percent_of_the_mean_size": 2.4, "mean_absolute_difference_in_changes_between_members_as_percent_of_their_mean_size": 18.2}, "HSE06-D3(BJ) against r²SCAN+rVV10": {"on_each_member's_sign": {"agree": 2, "disagree": 0}, "on_each_pair's_order": {"agree": 1, "disagree": 0}, "mean_difference": 0.015, "mean_absolute_difference_as_percent_of_the_mean_size": 3.6, "mean_absolute_difference_in_changes_between_members_as_percent_of_their_mean_size": 81.8}}}, {"quantity": "the energy of the fastest reaction's top on the layer with one molecule missing, from the reactants, in eV", "methods_and_checks": ["Plane-wave PAW DFT on slabs in the DFT code. Learned potentials proposed the structures, r²SCAN+rVV10 converged them, and any other method is a single point on those. Energies have no zero-point terms. Each member has the fastest of its searched reactions, by transition-state theory at 250 °C and 10 Pa, so the sort can change along the series. A product can fall back until its by-product leaves, or until a further step uses it up, which is assumed to take a second. An H atom that splits off an arriving molecule on a metal is assumed not to return. The layer is one packing in a small periodic cell, on an ideal slab, and a missing molecule repeats in every cell. A real layer has a range of gaps, and boundaries and dirt, and can spread aside to make room. A co-reactant can also change it, as by hydrolysing a silane's remaining ligands. So these numbers don't say whether a real film grows. No barrier in a layer has been checked against a measurement. Forty cases on layers were searched again, from another seed and with twice the effort. In r²SCAN+rVV10, 76 bound states moved by 0.06 eV on average (5% of the binding), and three were lower by 0.2 to 0.9 eV. 126 reactions' tops moved by 0.15 eV (13% of their mean distance from the gas's level): 12 were lower by 0.2 to 1.3 eV, and 14 higher by 0.2 to 1.0. So the fastest rate at 250 °C moved over a hundredfold on 17 of 75 faces. Both searches share their potentials and their rules for sites, and can miss the same path. These are calculated steps on ideal slabs, and no forecast of whether or where a film grows, even where the methods agree. A rule that we built on such steps called 22 of 50 published cases of selective deposition rightly (44%), where always saying “no selectivity” gets 25."], "members": [{"member": "SiMe₃(NMe₂) [(dimethylamino)trimethylsilane]", "note": "O–H* + InMe₃ → O–InMe₂* + CH₄.", "r²SCAN+rVV10": -0.51, "rev-vdW-DF2": -0.29, "optB88-vdW": -0.52, "HSE06-D3(BJ)": -0.46}, {"member": "aniline", "note": "[C₆H₅N]H* + InMe₃ → [C₆H₅N]InMe₂* + CH₄, where the inhibitor's group is in square brackets.", "r²SCAN+rVV10": 0.34, "rev-vdW-DF2": 0.51, "optB88-vdW": 0.31, "HSE06-D3(BJ)": 0.43, "ωB97M-V": 0.45}], "agreement": {"margin": 0.1, "all methods": {"on_each_member's_sign": {"agree": 2, "disagree": 0}, "on_each_pair's_order": {"agree": 1, "disagree": 0}}, "rev-vdW-DF2 against r²SCAN+rVV10": {"on_each_member's_sign": {"agree": 2, "disagree": 0}, "on_each_pair's_order": {"agree": 1, "disagree": 0}, "mean_difference": 0.195, "mean_absolute_difference_as_percent_of_the_mean_size": 45.9, "mean_absolute_difference_in_changes_between_members_as_percent_of_their_mean_size": 5.9}, "optB88-vdW against r²SCAN+rVV10": {"on_each_member's_sign": {"agree": 2, "disagree": 0}, "on_each_pair's_order": {"agree": 1, "disagree": 0}, "mean_difference": -0.02, "mean_absolute_difference_as_percent_of_the_mean_size": 4.7, "mean_absolute_difference_in_changes_between_members_as_percent_of_their_mean_size": 2.4}, "HSE06-D3(BJ) against r²SCAN+rVV10": {"on_each_member's_sign": {"agree": 2, "disagree": 0}, "on_each_pair's_order": {"agree": 1, "disagree": 0}, "mean_difference": 0.07, "mean_absolute_difference_as_percent_of_the_mean_size": 16.5, "mean_absolute_difference_in_changes_between_members_as_percent_of_their_mean_size": 4.7}}}]}